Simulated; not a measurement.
{"series": "The cleavage of hcp Ru on (0 0 0 1), with Cu on Ru sites", "what_changes": "the coverage", "about": "These values are gathered from the members' own records, and the series may have further members that aren't given here. A pair of members is compared in the methods that have both. The methods disagree on it if two put it in opposite orders, each by more than any stated margin, and it's otherwise too close to tell if one is within that margin. Signs are counted likewise. A percentage is null where the mean size is within the margin. Agreement between methods doesn't show that they're right.", "quantities": [{"quantity": "the change in the relaxed work of separation, in eV for each guest", "methods_and_checks": ["The work of separation is the energy to part the crystal at a cut, per unit area, and so is the sum of the two new faces' energies. The rigid one moves the two sides apart with no atom relaxed, and the traction is its slope with the opening. The relaxed work's change for each guest is the guest's energy on the new face less that in the crystal, which is the segregation energy in Rice and Wang's theory of embrittlement. A negative one weakens the crystal. The number of guests is fixed, as in a fast fracture, and every cell is neutral. r²SCAN relaxed a member in VASP 6.6.1 (a patched build), and any other functional is a single point on its structures, strained to its own lattice but for HSE06 and r²SCAN+rVV10. On the cases calculated so far, the main method missed its check against published measurements, most of them taken from abstracts or at second hand: against solutes' measured enthalpies of segregation to elements' surfaces, the sign was right in 63 of 69. The size was off by 85% (0.33 eV) at the median of 30, and typically 1.7 times the measured one, and the order was right in 87% of the pairs whose measurements differ by over 30%."], "members": [{"member": "1.75 per nm²", "r2SCAN": -0.84, "PBEsol": -0.87, "RPBE": -0.86, "r2SCAN+rVV10": -0.9}, {"member": "3.95 per nm²", "r2SCAN": -0.99, "PBEsol": -1.03, "RPBE": -0.99, "r2SCAN+rVV10": -1.01}, {"member": "5.26 per nm²", "r2SCAN": -0.86, "PBEsol": -0.91, "RPBE": -0.87, "r2SCAN+rVV10": -0.91}, {"member": "7.9 per nm²", "note": "From either of two starts, a single point for PBEsol's value kept under half the moments of the state that it repeats, so it may be another magnetic state's. From either of two starts, a single point for RPBE's value kept under half the moments of the state that it repeats, so it may be another magnetic state's. r²SCAN gave the host's atoms at the faces moments of up to 0.93 μB, though the crystal isn't a magnet. It tends to overstate metals' magnetism.", "r2SCAN": -0.77, "PBEsol": -0.81, "RPBE": -0.78, "r2SCAN+rVV10": -0.8}, {"member": "15.79 per nm²", "r2SCAN": -0.7, "PBEsol": -0.75, "RPBE": -0.72, "r2SCAN+rVV10": -0.75}], "agreement": {"margin": 0.03, "all methods": {"on_each_member's_sign": {"agree": 5, "disagree": 0}, "on_each_pair's_order": {"agree": 9, "disagree": 0, "too_close_to_tell": 1}}, "PBEsol against r2SCAN": {"on_each_member's_sign": {"agree": 5, "disagree": 0}, "on_each_pair's_order": {"agree": 9, "disagree": 0, "too_close_to_tell": 1}, "mean_difference": -0.042, "mean_absolute_difference_as_percent_of_the_mean_size": 5.0, "mean_absolute_difference_in_changes_between_members_as_percent_of_their_mean_size": 7.5}, "RPBE against r2SCAN": {"on_each_member's_sign": {"agree": 5, "disagree": 0}, "on_each_pair's_order": {"agree": 9, "disagree": 0, "too_close_to_tell": 1}, "mean_difference": -0.012, "mean_absolute_difference_as_percent_of_the_mean_size": 1.4, "mean_absolute_difference_in_changes_between_members_as_percent_of_their_mean_size": 7.5}, "r2SCAN+rVV10 against r2SCAN": {"on_each_member's_sign": {"agree": 5, "disagree": 0}, "on_each_pair's_order": {"agree": 9, "disagree": 0, "too_close_to_tell": 1}, "mean_difference": -0.042, "mean_absolute_difference_as_percent_of_the_mean_size": 5.0, "mean_absolute_difference_in_changes_between_members_as_percent_of_their_mean_size": 14.9}}}, {"quantity": "the change in the peak of the rigid traction, in per cent", "methods_and_checks": ["The work of separation is the energy to part the crystal at a cut, per unit area, and so is the sum of the two new faces' energies. The rigid one moves the two sides apart with no atom relaxed, and the traction is its slope with the opening. The relaxed work's change for each guest is the guest's energy on the new face less that in the crystal, which is the segregation energy in Rice and Wang's theory of embrittlement. A negative one weakens the crystal. The number of guests is fixed, as in a fast fracture, and every cell is neutral. r²SCAN relaxed a member in VASP 6.6.1 (a patched build), and any other functional is a single point on its structures, strained to its own lattice but for HSE06 and r²SCAN+rVV10. On the cases calculated so far, the main method missed its check against published measurements, most of them taken from abstracts or at second hand: against solutes' measured enthalpies of segregation to elements' surfaces, the sign was right in 63 of 69. The size was off by 85% (0.33 eV) at the median of 30, and typically 1.7 times the measured one, and the order was right in 87% of the pairs whose measurements differ by over 30%."], "members": [{"member": "1.75 per nm²", "r2SCAN": -2.5, "PBEsol": -2.6, "RPBE": -3.2, "r2SCAN+rVV10": -2.5}, {"member": "3.95 per nm²", "r2SCAN": -10.8, "PBEsol": -10.4, "RPBE": -11.9, "r2SCAN+rVV10": -10.2}, {"member": "5.26 per nm²", "r2SCAN": -10.0, "PBEsol": -9.7, "RPBE": -11.6, "r2SCAN+rVV10": -9.9}, {"member": "7.9 per nm²", "note": "From either of two starts, a single point for PBEsol's value kept under half the moments of the state that it repeats, so it may be another magnetic state's. From either of two starts, a single point for RPBE's value kept under half the moments of the state that it repeats, so it may be another magnetic state's. r²SCAN gave the host's atoms at the faces moments of up to 0.93 μB, though the crystal isn't a magnet. It tends to overstate metals' magnetism.", "r2SCAN": -16.9, "PBEsol": -16.4, "RPBE": -19.2, "r2SCAN+rVV10": -16.3}, {"member": "15.79 per nm²", "r2SCAN": -31.9, "PBEsol": -31.3, "RPBE": -36.8, "r2SCAN+rVV10": -30.8}], "agreement": {"margin": 1.0, "all methods": {"on_each_member's_sign": {"agree": 5, "disagree": 0}, "on_each_pair's_order": {"agree": 9, "disagree": 0, "too_close_to_tell": 1}}, "PBEsol against r2SCAN": {"on_each_member's_sign": {"agree": 5, "disagree": 0}, "on_each_pair's_order": {"agree": 9, "disagree": 0, "too_close_to_tell": 1}, "mean_difference": 0.34, "mean_absolute_difference_as_percent_of_the_mean_size": 2.6, "mean_absolute_difference_in_changes_between_members_as_percent_of_their_mean_size": 2.4}, "RPBE against r2SCAN": {"on_each_member's_sign": {"agree": 5, "disagree": 0}, "on_each_pair's_order": {"agree": 9, "disagree": 0, "too_close_to_tell": 1}, "mean_difference": -2.12, "mean_absolute_difference_as_percent_of_the_mean_size": 14.7, "mean_absolute_difference_in_changes_between_members_as_percent_of_their_mean_size": 14.6}, "r2SCAN+rVV10 against r2SCAN": {"on_each_member's_sign": {"agree": 5, "disagree": 0}, "on_each_pair's_order": {"agree": 9, "disagree": 0, "too_close_to_tell": 1}, "mean_difference": 0.48, "mean_absolute_difference_as_percent_of_the_mean_size": 3.3, "mean_absolute_difference_in_changes_between_members_as_percent_of_their_mean_size": 4.1}}}]}